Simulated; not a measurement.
{"series": "Pairs of Li on a site of Zn with a defect on a site of Zn in wurtzite ZnO, at the charge -1", "what_changes": "the partner", "about": "These values are gathered from the members' own records, and the series may have further members that aren't given here. A pair of members is compared in the methods that have both. The methods disagree on it if two put it in opposite orders, each by more than any stated margin, and it's otherwise too close to tell if one is within that margin. Signs are counted likewise. A percentage is null where the mean size is within the margin. Agreement between methods doesn't show that they're right.", "quantities": [{"quantity": "the relaxation volume with the Fermi level tied to the valence band's edge, in Å³", "methods_and_checks": ["Plane-wave PAW DFT, from supercells' stresses, with each method on its own lattice. Against measurements, and as a share of their mean size, HSE06 missed the volumes of 12 dopants in Si, Ge, GaAs and diamond by 20% on average, the pressure shifts of 16 levels in Si, Ge, GaAs and InP by 19%, and the traceless dipoles of 6 defects in Si and diamond by 26%, with every clear sign right. Most of those levels' shifts are largely the band's own. No other host was checked, and so no oxide or nitride."], "members": [{"member": "Ag on a site of Zn", "HSE06": 2.7, "DD-r²SCAN": 2.4, "r²SCAN": 1.6}, {"member": "Cu on a site of Zn", "HSE06": -3.5, "DD-r²SCAN": -3.5, "r²SCAN": -4.6}, {"member": "Li on a site of Zn", "HSE06": -3.0, "DD-r²SCAN": -3.1, "HSEsol": -3.4}, {"member": "Na on a site of Zn", "HSE06": 3.5, "DD-r²SCAN": 3.2, "HSEsol": 2.8}, {"member": "a vacancy of Zn", "HSE06": 1.2, "DD-r²SCAN": 0.7, "r²SCAN": -4.1}], "agreement": {"margin": 0.7, "all methods": {"on_each_member's_sign": {"agree": 4, "disagree": 1}, "on_each_pair's_order": {"agree": 8, "disagree": 0, "too_close_to_tell": 2}}, "DD-r²SCAN against HSE06": {"on_each_member's_sign": {"agree": 4, "disagree": 0, "too_close_to_tell": 1}, "on_each_pair's_order": {"agree": 9, "disagree": 0, "too_close_to_tell": 1}, "mean_difference": -0.24, "mean_absolute_difference_as_percent_of_the_mean_size": 8.6, "mean_absolute_difference_in_changes_between_members_as_percent_of_their_mean_size": 6.1}, "r²SCAN against HSE06": {"on_each_member's_sign": {"agree": 2, "disagree": 1}, "on_each_pair's_order": {"agree": 2, "disagree": 0, "too_close_to_tell": 1}, "mean_difference": -2.5, "mean_absolute_difference_as_percent_of_the_mean_size": 101.4, "mean_absolute_difference_in_changes_between_members_as_percent_of_their_mean_size": 67.7}, "HSEsol against HSE06": {"on_each_member's_sign": {"agree": 2, "disagree": 0}, "on_each_pair's_order": {"agree": 1, "disagree": 0}, "mean_difference": -0.55, "mean_absolute_difference_as_percent_of_the_mean_size": 16.9, "mean_absolute_difference_in_changes_between_members_as_percent_of_their_mean_size": 4.6}}}]}